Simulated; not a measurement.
{"reaction": "CuCl + SiH3 → Cu + SiH3Cl", "what": "Abstraction in the gas: SiH3 takes Cl from Cu.", "about": "One reaction of two uncharged molecules in the gas. The first is a precursor for atomic layer or chemical vapour deposition, a fragment of one or the product of its earlier exchanges, and the other a co-reactant, etchant, by-product or radical that it may meet. Such reactions run where doses overlap, and are only analogues of those on a surface. The reaction was listed by rule, so the same pair may react faster in another way, and its molecules may never have been made. Each is taken as a monomer, though some, such as BH3 and many of Al's, dimerise. Formulas show which atoms are joined, and no multiple bonds.", "method": {"program": "PySCF 2.15.1, in Gaussian basis sets with density fitting. Elements beyond Kr have scalar-relativistic core potentials, and lighter ones no relativity.", "search": "The learned potential OrbMol-v2 searched each molecule's shapes, conformers and spins. It sought the path from random guesses with the bonds half made, and by drawing the free molecules together, and followed each saddle down on both sides. Isomers of one complex are taken to interconvert freely.", "structures": "The lowest few forms of each molecule and the lowest path's saddles were relaxed in ωB97X-D3(BJ), in def2-TZVP with def2-SVP on C and H. So were that path's intermediates, and the reactants' complex and the deepest one where the potential binds them by over 34 kJ/mol, in one whole spin. That functional also gave the harmonic vibrations (by finite differences), the dipoles, the Mayer bond orders and the Hirshfeld charges, whose free atoms are spherical, spin-restricted Hartree–Fock ones.", "energies": "Single points on those structures in def2-TZVPD, with no counterpoise correction. ωB97M-V is the main method, and each molecule has the spin that is lowest in it. Open shells are unrestricted, and so is a singlet saddle, pair's complex or molecule with a partly filled d shell, where ωB97X-D3(BJ) finds that lower. Those states were tested for stability only in that functional, from which the others start. The d⁰ molecules of Cr, Ru and Os were tested too, unless a doubt says otherwise, but are taken as open shells only where all four functionals prefer that by 8 kJ/mol or more, since exact exchange favours it. Other singlet molecules are restricted and untested. r²SCAN has no exact exchange, and usually puts barriers too low. Spin–orbit coupling is left out, but for the levels of free O, OH and halogen atoms, which are from separate first-order PBE0 runs in our DFT code.", "CCSD(T)": "On restricted Hartree–Fock orbitals with a frozen core, in def2-TZVPP, plus MP2's change on going to def2-QZVPP. It isn't extrapolated to a complete basis. Transition metals' outer s and p shells, and the d shells of Ga to Br and In to I, are correlated in these valence bases with no counterpoise correction, which overbinds their saddles and complexes (by up to 26 kJ/mol, or 39%, in a few tests in MP2).", "thermal_terms": "Ideal gases at 1 bar, of rigid rotors with unscaled harmonic vibrations, each in one conformer. The entropy of modes under about 100 cm⁻¹ is damped by Grimme's formula. All the methods share these terms.", "rates": "Transition-state theory from the free reactants over each saddle, with Eckart's tunnelling. That is in series with their meeting, as hard spheres 5 Å across, and with the products' parting, by detailed balance with such a meeting (or for a single product, with its falling apart at kT/h). They're forward rates, in the limit of high pressure, with any complex in a steady state. An error of 10 kJ/mol changes one eightfold at 300 °C. The shared entropies' error can be tenfold too, and isn't in the spread."}, "known_errors": ["Against measurements on small molecules, ωB97M-V missed three of our five marks. Its reaction enthalpies are off by 7 kJ/mol on average (8%) in 27 cases with no transition metal, which passed, and by 20 (24%) in 14 with one, which missed. Its 16 rates of abstraction are off threefold on average, which passed. Its 12 other rates are off twentyfold, and their changes between like cases by 106%, which missed. The worst are its only two of transition metals: Ti(NMe2)4 with NH3 is ten million times too slow, for no known reason, and Fe(CO)4 with H2, which changes spin, 20,000 times too fast. Its 20 activation energies are off by 7 kJ/mol (42%), which missed. In that order CCSD(T), which lacks that Ti case, is off by 6%, 16%, elevenfold, eightfold and 21%. Four more cases have no calculated rate. Nearly all the rates are of silanes and germanes, and none is of Mo, W, Ru, Rh or Ir, nor of an exchange between centres, a silylation, an addition to an oxo or a transfer of O.", "In 47 random cases with a rate, most of them small, a separate search from other random starts gave one over ten times higher in 1 (2%), by 300,000 times, and over ten times lower in 2.", "DFT refines only the potential's lowest saddle for a stage, unless that fails. "], "molecules": {"CuCl": {"spin": "singlet", "reacting_bonds": ["Cu–Cl 2.08 Å, order 0.94"], "charges_e": ["Cu +0.42"], "dipole_D": 5.57, "symmetry_number": 1}, "SiH3": {"spin": "doublet", "dipole_D": 0.01, "symmetry_number": 3}, "Cu": {"spin": "doublet", "dipole_D": 0.0, "symmetry_number": 1}, "SiH3Cl": {"spin": "singlet", "reacting_bonds": ["Si–Cl 2.05 Å, order 1.13"], "charges_e": ["Si +0.34"], "dipole_D": 1.34, "symmetry_number": 3}}, "reaction_enthalpy_at_298_K_kJ_mol": {"ωB97M-V": -90.9, "PW6B95-D3(BJ)": -99.1, "PBE0-D3(BJ)": -94.3, "r²SCAN-D4": -79.8, "CCSD(T)": -84.3, "range": "19.3 kJ/mol, 22% of their mean size", "signs": "agree"}, "of_which_zero_point_kJ_mol": 11.0, "reaction_entropy_at_298_K_J_mol_K": -37.6, "ωB97M-V_reaction_free_energy_at_1_bar_kJ_mol": {"100 °C": -76.9, "200 °C": -73.0, "300 °C": -69.3, "400 °C": -65.5}, "paths": [{"whole_spin": "doublet", "tries": 264, "path": "The lowest found. A lower one may exist.", "stages": [{"saddle_between": "the reactants' complex and the products' complex, by descents in DFT", "imaginary_mode_cm-1": "266i", "enthalpy_over_the_free_reactants_at_298_K_kJ_mol": {"ωB97M-V": -64.7, "PW6B95-D3(BJ)": -78.1, "PBE0-D3(BJ)": -76.5, "r²SCAN-D4": -92.1, "CCSD(T)": -60.3, "range": "31.8 kJ/mol, 43% of their mean size", "signs": "agree"}, "of_which_zero_point_kJ_mol": 8.7, "entropy_at_298_K_J_mol_K": -129.4, "parting": ["Cu–Cl 2.29 Å, order 0.48"], "forming": ["Si–Cl 2.32 Å, order 0.67"], "other_bonds_between_the_two": ["Cu–Si 2.42 Å, order 0.61"], "charge_on_the_first_reactants_atoms_e": 0.03, "spin_on_them": 0.73, "structure_Å": "Cu 0.00 0.00 0.00; Cl 1.69 -1.38 -0.71; Si 2.07 -0.18 1.24; H 2.87 0.95 0.73; H 1.29 0.25 2.44; H 2.94 -1.27 1.75"}], "lowest_complexes_found": [{"what": "the reactants' complex", "enthalpy_over_the_free_reactants_at_298_K_kJ_mol": {"ωB97M-V": -113.7, "PW6B95-D3(BJ)": -120.1, "PBE0-D3(BJ)": -123.3, "r²SCAN-D4": -151.1, "range": "37.4 kJ/mol, 29% of their mean size", "signs": "agree"}, "entropy_at_298_K_J_mol_K": -118.8, "parting": ["Cu–Cl 2.10 Å, order 0.95"], "forming": ["Si–Cl 3.87 Å, order 0.09"], "other_bonds_between_the_two": ["Cu–Si 2.31 Å, order 0.79"], "charge_on_the_first_reactants_atoms_e": 0.01, "spin_on_them": 0.59}]}], "rates": {"°C": [100, 200, 300, 400], "log10_rate_constant_cm3_per_molecule_and_s": {"ωB97M-V": [-9.3, -9.3, -9.3, -9.2], "PW6B95-D3(BJ)": [-9.3, -9.3, -9.3, -9.2], "PBE0-D3(BJ)": [-9.3, -9.3, -9.3, -9.2], "r²SCAN-D4": [-9.3, -9.3, -9.3, -9.2], "CCSD(T)": [-9.3, -9.3, -9.3, -9.2], "range": [0.0, 0.0, 0.0, 0.0]}, "ωB97M-V_log10_chance_per_collision": [0.0, 0.0, 0.0, 0.0], "ωB97M-V_limited_at_300_°C_by": "the reactants' meeting, so this is only a ceiling, and the need to line up can make the real rate far lower", "ωB97M-V_tunnelling_factor_at_the_highest_saddle": [1.0, 1.0, 1.0, 1.0]}, "doubts": ["Some of these results are doubtful; see the notes after them."], "notes_on_the_results": {"doubts": ["Its highest saddle lies below the free reactants in electronic energy, where transition-state theory overstates the rate. No barrier was sought on the way into the complex before it."]}, "run_times": ["search over shapes, conformers and spins, with the learned potential OrbMol-v2, 3 runs (2 to 5 atoms): 8 to 12 s each on 4 vCPUs (AMD EPYC).", "ωB97X-D3(BJ) relaxations and vibrations, and single points in four functionals, in PySCF, 2 runs (1 to 2 atoms): 8 to 22 s each on 16 vCPUs (AMD EPYC).", "ωB97X-D3(BJ) relaxations and vibrations, and single points in four functionals, in PySCF, 2 runs (4 to 5 atoms): 22 to 37 s each on 4 vCPUs (AMD EPYC).", "search for a reaction's path, with the learned potential OrbMol-v2, 2 runs (6 atoms): 63 to 226 s each on 16 vCPUs (AMD EPYC, Intel Xeon).", "ωB97X-D3(BJ) saddle search and vibrations, and single points in four functionals, in PySCF (6 atoms): 589 s on 4 vCPUs (AMD EPYC).", "ωB97X-D3(BJ) relaxation of a complex, its vibrations, and single points in four functionals, in PySCF (6 atoms): 244 s on 4 vCPUs (AMD EPYC).", "CCSD(T) in a triple-zeta basis, and MP2 in that and a quadruple-zeta one, in PySCF (6 atoms): 1,153 s on 8 vCPUs (AMD EPYC).", "CCSD(T) in a triple-zeta basis, and MP2 in that and a quadruple-zeta one, in PySCF, 4 runs (1 to 5 atoms): 16 to 59 s each on 4 vCPUs (AMD EPYC)."]}